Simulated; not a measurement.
{"series": "Adsorption of TiCl4 on hexagonal La₂O₃(0001), beyond DFT", "what_changes": "how the surface is ended", "about": "These values are gathered from the members' own records, and the series may have further members that aren't given here. A pair of members is compared in the methods that have both. The methods disagree on it if two put it in opposite orders, each by more than any stated margin, and it's otherwise too close to tell if one is within that margin. Signs are counted likewise. A percentage is null where the mean size is within the margin. Agreement between methods doesn't show that they're right.", "quantities": [{"quantity": "adsorption energy, in eV", "methods_and_checks": ["Plane-wave PAW DFT, with one adsorbate in a periodic slab's cell. A learned potential proposed the poses, r²SCAN+rVV10 relaxed the best, and the other functionals took its lowest structure, which they relaxed again on metals and left as it was elsewhere, so another form may be lower in them. Each value is for the lowest structure found in which the adsorbate stays whole, counted from the clean slab and the free adsorbate, and is negative for binding. A member that reacted in every start, or in effect in its lowest structure, is missing. Reactions weren't searched for and no barrier was calculated, so a member with no remark on a lower product may be only metastable too. Members can also differ in their cell, as each one's coverage shows, and unlike surfaces in their slab's thickness and in how fully they're ended. The methods beyond DFT are single points on r²SCAN+rVV10's structures. The RPA takes the whole slab and PBEsol's orbitals, and rSE adds renormalised single excitations. A CCSD(T)-corrected value is RPA+rSE's on the slab, or failing that r²SCAN+rVV10's, plus CCSD(T)'s difference from it on a capped cluster."], "members": [{"member": "bare hexagonal La₂O₃(0001)", "note": "0.8 per nm²; Ti bonded to the surface's O at 1.73 Å; in r²SCAN+rVV10 its class is unchecked against measurements; in RPA+rSE its class is unchecked against measurements", "RPA+rSE": -2.53, "RPA": -2.63, "r²SCAN+rVV10": -2.82, "rev-vdW-DF2": -2.34, "RPBE-D3": -2.09, "HSE06-D3": -3.36, "ωB97M-V": -2.93}, {"member": "hydroxylated hexagonal La₂O₃(0001), with 10.0 OH per nm²", "note": "0.8 per nm²; Ti bonded to the surface's O at 1.69 Å, hydrogen-bonded, with 2 O–H bonds of the slab opened; counted from a metastable form of the clean slab; in r²SCAN+rVV10 its class is unchecked against measurements; in RPA+rSE its class is unchecked against measurements", "RPA+rSE": -3.29, "RPA": -3.31, "r²SCAN+rVV10": -3.57, "rev-vdW-DF2": -3.18, "RPBE-D3": -3.22, "HSE06-D3": -4.01, "ωB97M-V": -3.67}], "agreement": {"margin": 0.05, "all methods": {"on_each_member's_sign": {"agree": 2, "disagree": 0}, "on_each_pair's_order": {"agree": 1, "disagree": 0}}, "RPA against RPA+rSE": {"on_each_member's_sign": {"agree": 2, "disagree": 0}, "on_each_pair's_order": {"agree": 1, "disagree": 0}, "mean_difference": -0.06, "mean_absolute_difference_as_percent_of_the_mean_size": 2.1, "mean_absolute_difference_in_changes_between_members_as_percent_of_their_mean_size": 10.5}, "r²SCAN+rVV10 against RPA+rSE": {"on_each_member's_sign": {"agree": 2, "disagree": 0}, "on_each_pair's_order": {"agree": 1, "disagree": 0}, "mean_difference": -0.285, "mean_absolute_difference_as_percent_of_the_mean_size": 9.8, "mean_absolute_difference_in_changes_between_members_as_percent_of_their_mean_size": 1.3}, "rev-vdW-DF2 against RPA+rSE": {"on_each_member's_sign": {"agree": 2, "disagree": 0}, "on_each_pair's_order": {"agree": 1, "disagree": 0}, "mean_difference": 0.15, "mean_absolute_difference_as_percent_of_the_mean_size": 5.2, "mean_absolute_difference_in_changes_between_members_as_percent_of_their_mean_size": 10.5}, "RPBE-D3 against RPA+rSE": {"on_each_member's_sign": {"agree": 2, "disagree": 0}, "on_each_pair's_order": {"agree": 1, "disagree": 0}, "mean_difference": 0.255, "mean_absolute_difference_as_percent_of_the_mean_size": 8.8, "mean_absolute_difference_in_changes_between_members_as_percent_of_their_mean_size": 48.7}, "HSE06-D3 against RPA+rSE": {"on_each_member's_sign": {"agree": 2, "disagree": 0}, "on_each_pair's_order": {"agree": 1, "disagree": 0}, "mean_difference": -0.775, "mean_absolute_difference_as_percent_of_the_mean_size": 26.6, "mean_absolute_difference_in_changes_between_members_as_percent_of_their_mean_size": 14.5}, "ωB97M-V against RPA+rSE": {"on_each_member's_sign": {"agree": 2, "disagree": 0}, "on_each_pair's_order": {"agree": 1, "disagree": 0}, "mean_difference": -0.39, "mean_absolute_difference_as_percent_of_the_mean_size": 13.4, "mean_absolute_difference_in_changes_between_members_as_percent_of_their_mean_size": 2.6}}}]}